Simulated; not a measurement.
{"formula": "Sr2Rh5B2", "space_group": "R-3m", "property": "Bader charges", "method": {"name": "r²SCAN, with Bader's analysis of the density", "program": "our DFT code", "known_error": "In our tests on over 100 crystals, our DFT code's and VASP's mean charges of an element differed by 0.01 e in the median, and by about 0.3 e at most, in perchlorates, where our DFT code's match a calculation with all the electrons."}, "notes": ["Sites are numbered by element in the order of the structure's list, and are given only where an element's atoms differ by 0.05 e or more.", "A Bader charge is not an oxidation state: in a salt it's usually smaller, and in an alloy it also counts how the atoms share the space.", "Our own script averages the atoms' charges, and gives any maximum of the density on a bond between two like atoms of a non-metal or metalloid to those atoms.", "Electrons between the atoms, as in an electride, count as an atom's unless the density has a maximum there."], "values": {"mean_charges_e": {"Sr": 1.31, "Rh": -0.53, "B": 0.02}, "charges_of_unlike_sites_e": {"Rh1": -0.77, "Rh2": -0.33, "Rh3": -0.59, "B1": 0.07, "B2": -0.03}, "mean_basin_volumes_Å3": {"Sr": 16.6, "Rh": 18.6, "B": 7.4}}, "structure": {"cell": {"a": 5.568, "c": 31.505}, "sites": [["Sr", "6c", 0, 0, 0.3496], ["Sr", "6c", 0, 0, 0.4509], ["Rh", "3a", 0, 0, 0], ["Rh", "9d", 0.5, 0, 0.5], ["Rh", "18h", 0.1626, 0.8374, 0.9258], ["B", "6c", 0, 0, 0.1183], ["B", "6c", 0, 0, 0.2171]], "relaxed_in": "r²SCAN", "starting_structure": "a guess, made by putting other elements into another crystal's structure, and relaxing or resizing it with learned potentials"}, "ground_state": {"method": "r²SCAN", "program": "our DFT code", "energy_above_hull_meV_per_atom": 0, "magnetic_order": "none"}, "run_times": {"this_property": ["Our DFT code, r²SCAN single point with Bader charges (18 atoms, 392 k-points): 20 s on 16 vCPUs (AMD EPYC)."]}}